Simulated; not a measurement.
{"series": "Crystals of B and Ti", "what_changes": "the composition, and with it the structure", "about": "These values are gathered from the members' own records, and the series may have further members that aren't given here. A pair of members is compared in the methods that have both. The methods disagree on it if two put it in opposite orders, each by more than any stated margin, and it's otherwise too close to tell if one is within that margin. Signs are counted likewise. A percentage is null where the mean size is within the margin. Agreement between methods doesn't show that they're right.", "quantities": [{"quantity": "the static energy of formation from the elements, in eV an atom", "methods_and_checks": ["Plane-wave PAW DFT, with no Hubbard U or spin–orbit coupling. rev-vdW-DF2 made the structures, and the other functionals are single points on those. Each energy had a search for lower electronic states, and is extrapolated to no smearing. optB88-vdW is close kin to rev-vdW-DF2, so their agreement shows little, and RPBE has no dispersion, which leaves layered and molecular crystals strained or unbound. B is counted from α-boron. This sort of solid hasn't been checked against measurements here."], "members": [{"member": "TiB2 in P6/mmm (191)", "rev-vdW-DF2": -1.088, "r²SCAN+rVV10": -1.14, "optB88-vdW": -1.057, "RPBE": -1.038}, {"member": "Ti3B4 in Immm (71)", "rev-vdW-DF2": -0.961, "r²SCAN+rVV10": -1.018, "optB88-vdW": -0.932, "RPBE": -0.92}, {"member": "TiB in Pnma (62)", "rev-vdW-DF2": -0.856, "r²SCAN+rVV10": -0.918, "optB88-vdW": -0.83, "RPBE": -0.825}], "agreement": {"margin": 0.01, "all methods": {"on_each_member's_sign": {"agree": 3, "disagree": 0}, "on_each_pair's_order": {"agree": 3, "disagree": 0}}, "r²SCAN+rVV10 against rev-vdW-DF2": {"on_each_member's_sign": {"agree": 3, "disagree": 0}, "on_each_pair's_order": {"agree": 3, "disagree": 0}, "mean_difference": -0.057, "mean_absolute_difference_as_percent_of_the_mean_size": 5.9, "mean_absolute_difference_in_changes_between_members_as_percent_of_their_mean_size": 4.3}, "optB88-vdW against rev-vdW-DF2": {"on_each_member's_sign": {"agree": 3, "disagree": 0}, "on_each_pair's_order": {"agree": 3, "disagree": 0}, "mean_difference": 0.0287, "mean_absolute_difference_as_percent_of_the_mean_size": 3.0, "mean_absolute_difference_in_changes_between_members_as_percent_of_their_mean_size": 2.2}, "RPBE against rev-vdW-DF2": {"on_each_member's_sign": {"agree": 3, "disagree": 0}, "on_each_pair's_order": {"agree": 3, "disagree": 0}, "mean_difference": 0.0407, "mean_absolute_difference_as_percent_of_the_mean_size": 4.2, "mean_absolute_difference_in_changes_between_members_as_percent_of_their_mean_size": 8.2}}}]}